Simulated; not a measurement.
{"title": "A surface atom takes a neighbour's end group (the surface: Si(100)-(2×1), with one Cl on each dimer atom; the site: 1; the atom's end groups: Cl₃; the atom's bonds to the solid: 1; the earlier steps: 2 × Cl₂; the reacting element: C; the group that moves: Cl)", "sort": "a surface atom takes a neighbour's end group", "series": [{"series": "A surface atom takes a neighbour's end group (the surface: Si(100)-(2×1), with one Cl on each dimer atom; the site: 1; the atom's end groups: Cl₃; the atom's bonds to the solid: 1; the earlier steps: 2 × Cl₂; the group that moves: Cl)", "what_changes": "the reacting element", "here": "C"}, {"series": "A surface atom takes a neighbour's end group (the surface: Si(100)-(2×1), with one X on each dimer atom; the site: 1; the atom's end groups: X₃; the atom's bonds to the solid: 1; the earlier steps: 2 × X₂; the reacting element: C; the group that moves: X)", "what_changes": "the halogen X", "here": "Cl"}], "method": "The structures were to be converged with r²SCAN+rVV10 on a slab, in VASP 6.6.1, after any search for them with a learned potential.", "no_result": "The potential found no product of an earlier step that holds together. ", "run_times": ["r²SCAN+rVV10 relaxation in VASP, with the learned potential PET-MAD choosing the steps, 2 runs (80 atoms): 346 to 830 s each on 16 vCPUs (AMD EPYC, Intel Xeon).", "r²SCAN+rVV10 single point in VASP, after a rough start in RPBE, 3 runs (80 to 82 atoms): 306 to 462 s each on 32 vCPUs (AMD EPYC).", "search for the lowest product with the learned potential PET-MAD and D3(BJ), 2 runs (82 to 84 atoms): 188 to 259 s each on 16 vCPUs (AMD EPYC).", "r²SCAN+rVV10 relaxation of a molecule in VASP, with the learned potential PET-MAD choosing the steps (2 atoms): 92 s on 8 vCPUs (AMD EPYC).", "r²SCAN+rVV10 single point of a molecule in VASP, after a rough start in RPBE (2 atoms): 130 s on 8 vCPUs (AMD EPYC).", "r²SCAN+rVV10 relaxation in VASP, with the learned potential PET-MAD choosing the steps (82 atoms): 475 s on 32 vCPUs (AMD EPYC)."]}